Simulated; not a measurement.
{"material": "P4₂/nmc ZrO₂(100) on C2/c Lu₂SiO₅(20-1)", "family": "junctions of semiconductors and insulators", "design": {"substrate": "Lu2SiO5", "film": "ZrO2 P4_2/nmc", "fit": 1}, "method": "One abrupt interface between two stoichiometric slabs in vacuum, at 0 K, with the film strained to the substrate. Indices are on the axes of each space group's standard setting. Each crystal was relaxed beforehand in r²SCAN+rVV10 in VASP. The learned potential PET-MAD ranked its faces and endings, and with D3 chose the arrangement, and but for magnetic metals and some other magnets set the film's thinning and inner displacements and each slab's far face, which DFT holds as they are. r²SCAN+rVV10 in our DFT code (PAW, 480 eV, dipole correction) relaxed up to 6 Å on each side of the interface, and the same atoms of each slab alone, for up to three pairs of endings. The values are those of the pair with the highest work of separation less the cost of its two cuts, which is the potential's less what the bare slabs gain in DFT. Band edges are those of the unstrained bulk crystals in HSE06, plus any spin–orbit shift from r²SCAN in VASP, lined up by the atoms' potentials in each slab's middle, and followed to the interface along any field there.", "check_against_measurements": {"summary": "The valence offsets were compared with published measurements on 103 pairs, whatever face was measured, and the conduction offsets on 40, many of them derived from measured gaps. They were 0.91 and 0.93 eV off (root mean square). Half of the valence offsets were within 0.38 eV, but 19 missed by over 1 eV, and the worst by 3.9 eV. Sorted afterwards, those with a face that is said to be made neutral by a partly filled plane, or with a warning of a field, did no better than predicting no change, and those with a gap of over 6 eV were about 1.2 eV off. The work and the dipole are unchecked. About a fifth of the library was added after this comparison: most of its magnets, ordered alloys and semimetals, every crystal of over 24 atoms, and those with Pr, Nd or a noble gas.", "properties": {"valence offset": {"bar": "missed, with a mean error in a change of 0.92 eV, against a bar of 0.35 and 1.76 for predicting no change", "least_change_taken_as_resolved": "0.95 eV"}, "conduction offset": {"bar": "missed, with a mean error in a change of 0.70 eV, against a bar of 0.35 and 1.42 for predicting no change", "least_change_taken_as_resolved": "0.95 eV"}}}, "known_limit": "Where our DFT code holds a lanthanide's 4f shell in the core, it uses pslibrary's PAW files with an added f projector. That projector was set by agreement with VASP, so a repeat in VASP isn't wholly independent.", "warnings": ["The 4f electrons of Lu are held in the core, as for a trivalent atom, by pslibrary's PAW files with an added f projector that was set by agreement with VASP.", "Only those faces of Lu₂SiO₅ that have small cells were tried, so it may have one of lower energy.", "Nothing tests how far the two crystals would react in time, or whether this interface could be grown. Other faces, endings or oxygen contents can give very different values."], "caution": "Some of these results are doubtful; see the notes after them.", "substrate": {"formula": "Lu2SiO5", "space_group": "C2/c", "lattice_lengths_A": [14.141, 6.564, 10.09], "face": "(20-1)", "cells_in_the_ending": 1, "outer_planes_before_relaxing": "O, LuO at 1.1 Å, LuSiO at 1.4 Å, O₂ at 1.6 Å", "on_the_relaxed_bare_face": "each element's outermost atom lies at a depth of 0.0 Å for O, 1.0 Å for Lu and 1.1 Å for Si", "hse06_gap_eV": 6.52, "r2scan_rvv10_gap_without_spin_orbit_coupling_eV": 5.37, "spin_orbit_coupling_included": true, "bare_ionisation_energy_eV": 7.61, "bare_electron_affinity_eV": 1.09}, "film": {"formula": "ZrO2", "space_group": "P4_2/nmc", "lattice_lengths_A": [3.596, 3.596, 5.201], "face": "(100)", "cells_in_the_ending": 1, "outer_planes_before_relaxing": "ZrO₂, ZrO₂ at 1.8 Å", "on_the_relaxed_bare_face": "each element's outermost atom lies at a depth of 0.0 Å for O and 0.3 Å for Zr", "note": "The lattice lengths are the unstrained crystal's, and the bare levels the strained film's.", "hse06_gap_eV": 5.69, "r2scan_rvv10_gap_without_spin_orbit_coupling_eV": 4.58, "spin_orbit_coupling_included": true, "bare_ionisation_energy_eV": 7.05, "bare_electron_affinity_eV": 1.36}, "fit": "6 cells of ZrO₂(100) on 2 of Lu₂SiO₅(20-1), with [011] along [010], in 114.4 Å² and 390 atoms; the film is strained by +4.0% and −2.0% in the plane and −0.4% along its normal", "values": {"valence_offset_eV": -0.2, "conduction_offset_eV": -1.02, "work_of_separation_J_per_m2": 1.61, "shortest_distance_across_A": 2.0, "interface_dipole_eV": -0.76, "alignment": "staggered (type II), with the lower conduction edge in ZrO₂ and the higher valence edge in Lu₂SiO₅"}, "standard_errors": {}, "definitions": {"valence_offset_eV": "The film's valence edge less the substrate's.", "conduction_offset_eV": "The film's conduction edge less the substrate's.", "work_of_separation_J_per_m2": "The energy to part the interface into two relaxed slabs, with the film still strained.", "shortest_distance_across_A": "The shortest distance between an atom of the substrate and one of the film.", "interface_dipole_eV": "How far joining raises the film's levels against the substrate's, from where a common vacuum level puts them."}, "search": ["the learned potential PET-MAD, with D3's dispersion, relaxed 32 placings, and has a work of separation of 1.64 J/m² for this one", "Lu₂SiO₅ ends, before relaxing and in one cell of its face, in O, LuO at 1.1 Å, LuSiO at 1.4 Å, O₂ at 1.6 Å", "ZrO₂ ends, before relaxing and in one cell of its face, in ZrO₂, ZrO₂ at 1.8 Å"], "other_endings": [], "bonding": "shortest distance across 2.00 Å (Zr–O, the film's atom first); contacts within 1.17 times their covalent radii and 0.7 Å of both atoms' shortest: Zr–O 6.1 per nm² at 2.00–2.62 Å, O–Lu 7.9 per nm² at 2.15–2.85 Å, Zr–Si 0.9 per nm² at 3.06 Å", "structure": {"cell_A": [[6.564, 0.0, 0.0], [0.0, 17.434, 0.0], [0.0, 0.0, 53.76]], "symbols": "O O Lu O Si Lu O O O O Lu Si O Lu O O O O Lu O Si Lu O O O O Lu Si O Lu O O O O Lu O Si Lu O O O O Lu Si O Lu O O O O Lu O Si Lu O O O O Lu Si O Lu O O O O Lu O Si Lu O O O O Lu Si O Lu O O O O Lu O Si Lu O O O O Lu Si O Lu O O O O Lu O Si Lu O O O O Lu Si O Lu O O O O Lu O Si Lu O O O O Lu Si O Lu O O O O Lu O Si Lu O O O O Lu Si O Lu O O O O Lu O Si Lu O O O O Lu Si O Lu O O O O Lu O Si Lu O O O O Lu Si O Lu O O O O Lu O Si Lu O O O O Lu Si O Lu O O Zr O O Zr O O Zr O O Zr O O Zr O O Zr O O Zr O O Zr O O Zr O O Zr O O Zr O O Zr O O Zr O O Zr O O Zr O O Zr O O Zr O O Zr O O Zr O O Zr O O Zr O O Zr O O Zr O O Zr O O Zr O O Zr O O Zr O O Zr O O Zr O O Zr O O Zr O O Zr O O Zr O O Zr O O Zr O O Zr O O Zr O O Zr O O Zr O O Zr O O Zr O O Zr O O Zr O O Zr O O Zr O O Zr O O Zr O O Zr O O Zr O O Zr O O Zr O O Zr O O Zr O O Zr O O Zr O O Zr O O Zr O O Zr O O Zr O O Zr O O Zr O O Zr O O Zr O O Zr O O Zr O O Zr O O", "substrate_atoms": 192, "positions_from_the_learned_potential_A": [[3.0, 0.6, 6.95], [0.32, 5.48, 7.51], [4.84, 4.91, 7.91], [4.79, 7.11, 7.93], [2.69, 1.71, 8.05], [0.31, 7.59, 8.12], [3.69, 3.02, 7.87], [2.41, 8.33, 8.4], [3.31, 0.99, 9.43], [3.08, 5.72, 8.96], [5.48, 1.73, 8.96], [3.55, 7.3, 8.95], [1.18, 2.22, 8.47], [1.33, 4.48, 9.07], [5.77, 3.9, 9.48], [0.72, 6.45, 10.08], [4.11, 7.8, 10.38], [5.95, 1.6, 10.97], [1.68, 1.03, 11.16], [1.41, 3.58, 11.3], [0.56, 6.83, 11.63], [5.78, 3.77, 11.63], [6.5, 8.3, 11.89], [3.78, 4.67, 11.76], [6.13, 5.78, 12.38], [3.25, 2.14, 12.29], [4.1, 6.75, 12.36], [2.67, 3.66, 12.36], [1.92, 6.9, 12.56], [4.96, 0.75, 12.7], [0.64, 0.2, 12.92], [5.58, 2.74, 13.53], [2.3, 4.1, 13.87], [3.93, 6.64, 14.48], [1.68, 6.09, 14.69], [1.92, 8.66, 14.84], [5.96, 3.18, 15.03], [0.82, 0.08, 15.04], [6.53, 4.7, 15.16], [2.81, 1.01, 15.18], [0.47, 2.16, 15.69], [0.04, 7.19, 15.7], [2.46, 3.09, 15.82], [0.61, 8.71, 15.83], [4.65, 3.23, 16.02], [4.88, 5.8, 16.17], [2.64, 5.25, 16.39], [4.26, 7.79, 16.99], [4.26, 0.43, 17.34], [2.64, 2.98, 17.94], [4.88, 2.42, 18.16], [4.65, 4.99, 18.31], [3.89, 8.23, 18.5], [2.46, 5.13, 18.5], [0.04, 1.03, 18.63], [0.47, 6.07, 18.64], [2.81, 7.21, 19.15], [6.53, 3.53, 19.17], [0.82, 8.14, 19.29], [5.96, 5.04, 19.3], [5.2, 8.29, 19.49], [1.68, 2.14, 19.64], [3.93, 1.58, 19.85], [2.3, 4.13, 20.46], [5.58, 5.48, 20.8], [0.64, 8.03, 21.41], [4.96, 7.47, 21.62], [1.92, 1.32, 21.77], [2.74, 4.55, 21.95], [4.11, 1.44, 22.05], [3.29, 6.06, 22.03], [6.12, 2.32, 22.05], [3.82, 3.53, 22.59], [3.25, 8.65, 22.41], [5.86, 4.4, 22.66], [0.64, 1.39, 22.84], [1.47, 4.57, 22.99], [1.69, 7.21, 23.03], [6.05, 6.55, 23.26], [4.12, 0.49, 24.23], [1.0, 1.95, 24.29], [5.95, 4.24, 24.75], [1.58, 3.86, 25.13], [1.53, 6.38, 25.11], [3.75, 0.96, 25.75], [5.91, 6.45, 25.32], [3.13, 2.47, 25.86], [3.92, 7.43, 24.85], [6.18, 8.51, 26.0], [3.59, 5.13, 26.04], [0.44, 0.27, 27.4], [2.95, 6.6, 25.85], [5.11, 1.3, 26.7], [4.99, 3.61, 26.51], [0.37, 4.82, 26.95], [3.02, 7.53, 27.15], [6.28, 9.32, 6.95], [3.61, 14.19, 7.51], [1.56, 13.63, 7.91], [1.51, 15.83, 7.93], [5.98, 10.43, 8.05], [3.59, 16.31, 8.12], [0.41, 11.74, 7.87], [5.7, 17.05, 8.4], [0.03, 9.71, 9.43], [6.36, 14.44, 8.96], [2.2, 10.45, 8.96], [0.26, 16.02, 8.95], [4.46, 10.93, 8.47], [4.61, 13.19, 9.07], [2.48, 12.62, 9.48], [4.0, 15.17, 10.08], [0.83, 16.51, 10.38], [2.67, 10.32, 10.97], [4.96, 9.74, 11.16], [4.69, 12.3, 11.3], [3.84, 15.55, 11.63], [2.49, 12.49, 11.63], [3.22, 17.02, 11.89], [0.5, 13.38, 11.76], [2.85, 14.5, 12.38], [6.53, 10.86, 12.29], [0.82, 15.47, 12.36], [5.96, 12.37, 12.36], [5.2, 15.62, 12.56], [1.68, 9.47, 12.7], [3.93, 8.91, 12.92], [2.3, 11.46, 13.53], [5.58, 12.81, 13.87], [0.64, 15.36, 14.48], [4.96, 14.8, 14.69], [5.2, 17.37, 14.84], [2.67, 11.9, 15.03], [4.1, 8.8, 15.04], [3.24, 13.42, 15.16], [6.09, 9.73, 15.18], [3.75, 10.88, 15.69], [3.32, 15.91, 15.7], [5.75, 11.81, 15.82], [3.89, 17.42, 15.83], [1.36, 11.95, 16.02], [1.6, 14.52, 16.17], [5.92, 13.97, 16.39], [0.98, 16.51, 16.99], [0.98, 9.15, 17.34], [5.92, 11.69, 17.94], [1.6, 11.14, 18.16], [1.36, 13.71, 18.31], [0.61, 16.95, 18.5], [5.75, 13.85, 18.5], [3.32, 9.75, 18.63], [3.75, 14.78, 18.64], [6.09, 15.93, 19.15], [3.24, 12.24, 19.17], [4.1, 16.86, 19.29], [2.67, 13.76, 19.3], [1.92, 17.0, 19.49], [4.96, 10.85, 19.64], [0.64, 10.3, 19.85], [5.58, 12.84, 20.46], [2.3, 14.2, 20.8], [3.93, 16.74, 21.41], [1.68, 16.19, 21.62], [5.2, 10.04, 21.77], [5.92, 13.29, 21.98], [0.84, 10.2, 21.98], [6.46, 14.82, 22.09], [2.83, 11.17, 22.1], [0.45, 12.29, 22.63], [0.04, 17.31, 22.77], [2.44, 13.2, 22.82], [3.88, 10.11, 22.73], [4.63, 13.28, 22.97], [4.85, 15.93, 23.18], [2.55, 15.35, 23.41], [0.95, 9.14, 23.84], [4.25, 10.43, 24.26], [2.59, 12.97, 24.98], [4.9, 12.4, 25.15], [4.58, 14.89, 25.12], [0.64, 9.6, 25.36], [2.34, 15.08, 25.6], [0.06, 11.12, 25.49], [0.29, 16.08, 25.86], [2.79, 17.23, 26.5], [6.33, 13.59, 26.52], [4.12, 9.28, 26.2], [5.67, 15.06, 26.3], [2.03, 9.78, 26.15], [1.82, 11.91, 26.73], [4.11, 11.39, 26.91], [4.87, 15.49, 27.61], [2.48, 16.86, 46.49], [2.7, 1.52, 46.81], [4.78, 0.19, 46.78], [1.48, 2.36, 45.24], [1.33, 0.22, 44.99], [3.59, 16.24, 44.94], [2.75, 16.56, 43.03], [3.13, 1.16, 43.03], [5.41, 17.25, 43.19], [1.86, 2.15, 41.35], [1.55, 0.09, 41.36], [3.73, 16.06, 41.36], [2.83, 16.57, 39.57], [3.13, 1.2, 39.57], [5.34, 17.19, 39.57], [1.86, 2.15, 37.77], [1.55, 0.09, 37.78], [3.73, 16.06, 37.78], [2.83, 16.57, 35.99], [3.13, 1.2, 35.99], [5.34, 17.19, 35.99], [1.86, 2.15, 34.19], [1.55, 0.09, 34.2], [3.73, 16.06, 34.2], [2.85, 16.61, 32.43], [3.22, 1.16, 32.66], [5.24, 17.09, 32.38], [1.59, 2.17, 30.37], [1.55, 0.24, 31.03], [3.49, 15.76, 30.46], [3.34, 16.5, 28.63], [3.0, 1.08, 28.95], [5.32, 17.4, 29.07], [4.67, 2.33, 46.49], [4.88, 4.42, 46.81], [0.41, 3.09, 46.78], [3.67, 5.26, 45.24], [3.51, 3.13, 44.99], [5.78, 1.72, 44.94], [4.94, 2.03, 43.03], [5.32, 4.07, 43.03], [1.03, 2.73, 43.19], [4.05, 5.06, 41.35], [3.74, 3.0, 41.36], [5.91, 1.53, 41.36], [5.02, 2.04, 39.57], [5.32, 4.1, 39.57], [0.97, 2.66, 39.57], [4.05, 5.06, 37.77], [3.74, 3.0, 37.78], [5.91, 1.53, 37.78], [5.02, 2.04, 35.99], [5.32, 4.1, 35.99], [0.97, 2.66, 35.99], [4.05, 5.06, 34.19], [3.74, 3.0, 34.2], [5.91, 1.53, 34.2], [4.94, 2.11, 32.55], [5.28, 4.16, 32.38], [1.1, 2.72, 32.41], [3.95, 5.09, 30.48], [3.59, 3.0, 30.64], [5.96, 1.66, 30.83], [4.86, 2.02, 29.2], [4.99, 4.02, 28.67], [0.47, 2.08, 28.58], [2.48, 8.14, 46.49], [2.7, 10.23, 46.81], [4.78, 8.9, 46.78], [1.48, 11.07, 45.24], [1.33, 8.94, 44.99], [3.59, 7.53, 44.94], [2.75, 7.84, 43.03], [3.13, 9.88, 43.03], [5.41, 8.54, 43.19], [1.86, 10.87, 41.35], [1.55, 8.81, 41.36], [3.73, 7.35, 41.36], [2.83, 7.85, 39.57], [3.13, 9.91, 39.57], [5.34, 8.47, 39.57], [1.86, 10.87, 37.77], [1.55, 8.81, 37.78], [3.73, 7.35, 37.78], [2.83, 7.85, 35.99], [3.13, 9.91, 35.99], [5.34, 8.47, 35.99], [1.86, 10.87, 34.19], [1.55, 8.81, 34.2], [3.73, 7.35, 34.2], [2.7, 7.85, 32.47], [3.17, 9.84, 32.63], [5.53, 8.62, 32.33], [1.47, 11.07, 30.34], [1.4, 8.92, 30.68], [3.76, 7.62, 30.67], [2.62, 8.12, 29.09], [2.66, 10.23, 28.83], [4.84, 8.96, 28.63], [0.29, 5.24, 46.49], [0.51, 7.33, 46.81], [2.59, 6.0, 46.78], [5.86, 8.17, 45.24], [5.7, 6.03, 44.99], [1.4, 4.62, 44.94], [0.56, 4.94, 43.03], [0.94, 6.97, 43.03], [3.22, 5.63, 43.19], [6.23, 7.96, 41.35], [5.93, 5.9, 41.36], [1.54, 4.44, 41.36], [0.64, 4.94, 39.57], [0.95, 7.01, 39.57], [3.15, 5.57, 39.57], [6.23, 7.96, 37.77], [5.93, 5.9, 37.78], [1.54, 4.44, 37.78], [0.64, 4.94, 35.99], [0.95, 7.01, 35.99], [3.15, 5.57, 35.99], [6.23, 7.96, 34.19], [5.93, 5.9, 34.2], [1.54, 4.44, 34.2], [0.64, 4.89, 32.44], [0.92, 6.92, 32.48], [3.09, 5.55, 32.3], [5.92, 8.21, 30.28], [5.75, 6.05, 30.33], [1.08, 4.21, 30.46], [0.58, 5.38, 28.87], [0.64, 7.42, 28.75], [2.63, 5.81, 29.15], [4.67, 11.05, 46.49], [4.88, 13.14, 46.81], [0.41, 11.81, 46.78], [3.67, 13.98, 45.24], [3.51, 11.84, 44.99], [5.78, 10.43, 44.94], [4.94, 10.75, 43.03], [5.32, 12.78, 43.03], [1.03, 11.44, 43.19], [4.05, 13.77, 41.35], [3.74, 11.71, 41.36], [5.91, 10.25, 41.36], [5.02, 10.76, 39.57], [5.32, 12.82, 39.57], [0.97, 11.38, 39.57], [4.05, 13.77, 37.77], [3.74, 11.71, 37.78], [5.91, 10.25, 37.78], [5.02, 10.76, 35.99], [5.32, 12.82, 35.99], [0.97, 11.38, 35.99], [4.05, 13.77, 34.19], [3.74, 11.71, 34.2], [5.91, 10.25, 34.2], [4.96, 10.7, 32.45], [5.31, 12.88, 32.32], [1.04, 11.49, 32.35], [4.09, 13.72, 30.78], [3.57, 11.66, 30.71], [5.89, 10.46, 30.51], [4.62, 11.09, 28.94], [4.95, 13.11, 29.02], [0.57, 11.82, 28.58], [0.29, 13.95, 46.49], [0.51, 16.04, 46.81], [2.59, 14.72, 46.78], [5.86, 16.88, 45.24], [5.7, 14.75, 44.99], [1.4, 13.34, 44.94], [0.56, 13.66, 43.03], [0.94, 15.69, 43.03], [3.22, 14.35, 43.19], [6.23, 16.68, 41.35], [5.93, 14.62, 41.36], [1.54, 13.16, 41.36], [0.64, 13.66, 39.57], [0.95, 15.73, 39.57], [3.15, 14.28, 39.57], [6.23, 16.68, 37.77], [5.93, 14.62, 37.78], [1.54, 13.16, 37.78], [0.64, 13.66, 35.99], [0.95, 15.73, 35.99], [3.15, 14.28, 35.99], [6.23, 16.68, 34.19], [5.93, 14.62, 34.2], [1.54, 13.16, 34.2], [0.72, 13.69, 32.4], [0.95, 15.74, 32.47], [3.06, 14.27, 32.49], [6.39, 16.76, 30.73], [6.01, 14.74, 30.61], [1.59, 13.31, 30.46], [0.42, 13.94, 28.82], [1.14, 16.18, 28.8], [2.14, 14.08, 27.6]], "relaxed_positions_A": [[3.0, 0.6, 6.95], [0.32, 5.48, 7.51], [4.84, 4.91, 7.91], [4.79, 7.11, 7.93], [2.69, 1.71, 8.05], [0.31, 7.59, 8.12], [3.69, 3.02, 7.87], [2.41, 8.33, 8.4], [3.31, 0.99, 9.43], [3.08, 5.72, 8.96], [5.48, 1.73, 8.96], [3.55, 7.3, 8.95], [1.18, 2.22, 8.47], [1.33, 4.48, 9.07], [5.77, 3.9, 9.48], [0.72, 6.45, 10.08], [4.11, 7.8, 10.38], [5.95, 1.6, 10.97], [1.68, 1.03, 11.16], [1.41, 3.58, 11.3], [0.56, 6.83, 11.63], [5.78, 3.77, 11.63], [6.5, 8.3, 11.89], [3.78, 4.67, 11.76], [6.13, 5.78, 12.38], [3.25, 2.14, 12.29], [4.1, 6.75, 12.36], [2.67, 3.66, 12.36], [1.92, 6.9, 12.56], [4.96, 0.75, 12.7], [0.64, 0.2, 12.92], [5.58, 2.74, 13.53], [2.3, 4.1, 13.87], [3.93, 6.64, 14.48], [1.68, 6.09, 14.69], [1.92, 8.66, 14.84], [5.96, 3.18, 15.03], [0.82, 0.08, 15.04], [6.53, 4.7, 15.16], [2.81, 1.01, 15.18], [0.47, 2.16, 15.69], [0.04, 7.19, 15.7], [2.46, 3.09, 15.82], [0.61, 8.71, 15.83], [4.65, 3.23, 16.02], [4.88, 5.8, 16.17], [2.64, 5.25, 16.39], [4.26, 7.79, 16.99], [4.26, 0.43, 17.34], [2.64, 2.98, 17.94], [4.88, 2.42, 18.16], [4.65, 4.99, 18.31], [3.89, 8.23, 18.5], [2.46, 5.13, 18.5], [0.04, 1.03, 18.63], [0.47, 6.07, 18.64], [2.81, 7.21, 19.15], [6.53, 3.53, 19.17], [0.82, 8.14, 19.29], [5.96, 5.04, 19.3], [5.2, 8.29, 19.49], [1.68, 2.14, 19.64], [3.93, 1.58, 19.85], [2.3, 4.13, 20.46], [5.58, 5.48, 20.8], [0.64, 8.03, 21.41], [4.96, 7.47, 21.62], [1.92, 1.32, 21.77], [2.74, 4.54, 21.95], [4.1, 1.44, 22.0], [3.3, 6.06, 22.04], [6.11, 2.33, 22.04], [3.83, 3.52, 22.57], [3.27, 8.62, 22.43], [5.85, 4.39, 22.63], [0.63, 1.39, 22.83], [1.46, 4.57, 22.98], [1.69, 7.2, 22.99], [6.06, 6.55, 23.23], [4.13, 0.47, 24.18], [0.97, 1.97, 24.28], [5.92, 4.28, 24.72], [1.56, 3.86, 25.1], [1.52, 6.4, 25.08], [3.74, 0.96, 25.69], [5.92, 6.46, 25.25], [3.13, 2.48, 25.78], [3.95, 7.4, 24.85], [6.16, 8.52, 25.95], [3.51, 5.09, 26.04], [0.31, 0.15, 27.39], [2.94, 6.58, 25.83], [5.09, 1.31, 26.67], [4.96, 3.61, 26.43], [0.39, 4.77, 26.9], [3.04, 7.53, 27.12], [6.28, 9.32, 6.95], [3.61, 14.19, 7.51], [1.56, 13.63, 7.91], [1.51, 15.83, 7.93], [5.98, 10.43, 8.05], [3.59, 16.31, 8.12], [0.41, 11.74, 7.87], [5.7, 17.05, 8.4], [0.03, 9.71, 9.43], [6.36, 14.44, 8.96], [2.2, 10.45, 8.96], [0.26, 16.02, 8.95], [4.46, 10.93, 8.47], [4.61, 13.19, 9.07], [2.48, 12.62, 9.48], [4.0, 15.17, 10.08], [0.83, 16.51, 10.38], [2.67, 10.32, 10.97], [4.96, 9.74, 11.16], [4.69, 12.3, 11.3], [3.84, 15.55, 11.63], [2.49, 12.49, 11.63], [3.22, 17.02, 11.89], [0.5, 13.38, 11.76], [2.85, 14.5, 12.38], [6.53, 10.86, 12.29], [0.82, 15.47, 12.36], [5.96, 12.37, 12.36], [5.2, 15.62, 12.56], [1.68, 9.47, 12.7], [3.93, 8.91, 12.92], [2.3, 11.46, 13.53], [5.58, 12.81, 13.87], [0.64, 15.36, 14.48], [4.96, 14.8, 14.69], [5.2, 17.37, 14.84], [2.67, 11.9, 15.03], [4.1, 8.8, 15.04], [3.24, 13.42, 15.16], [6.09, 9.73, 15.18], [3.75, 10.88, 15.69], [3.32, 15.91, 15.7], [5.75, 11.81, 15.82], [3.89, 17.42, 15.83], [1.36, 11.95, 16.02], [1.6, 14.52, 16.17], [5.92, 13.97, 16.39], [0.98, 16.51, 16.99], [0.98, 9.15, 17.34], [5.92, 11.69, 17.94], [1.6, 11.14, 18.16], [1.36, 13.71, 18.31], [0.61, 16.95, 18.5], [5.75, 13.85, 18.5], [3.32, 9.75, 18.63], [3.75, 14.78, 18.64], [6.09, 15.93, 19.15], [3.24, 12.24, 19.17], [4.1, 16.86, 19.29], [2.67, 13.76, 19.3], [1.92, 17.0, 19.49], [4.96, 10.85, 19.64], [0.64, 10.3, 19.85], [5.58, 12.84, 20.46], [2.3, 14.2, 20.8], [3.93, 16.74, 21.41], [1.68, 16.19, 21.62], [5.2, 10.04, 21.77], [5.94, 13.28, 21.97], [0.83, 10.2, 21.95], [6.46, 14.82, 22.1], [2.82, 11.15, 22.12], [0.48, 12.28, 22.61], [0.04, 17.3, 22.75], [2.46, 13.19, 22.78], [3.88, 10.09, 22.73], [4.64, 13.25, 22.97], [4.86, 15.94, 23.14], [2.56, 15.32, 23.37], [0.96, 9.14, 23.81], [4.26, 10.41, 24.27], [2.63, 12.97, 24.95], [4.89, 12.37, 25.1], [4.57, 14.92, 25.08], [0.64, 9.6, 25.32], [2.37, 15.07, 25.52], [0.07, 11.12, 25.46], [0.35, 16.04, 25.79], [2.82, 17.21, 26.46], [6.28, 13.56, 26.47], [4.12, 9.27, 26.16], [5.69, 15.05, 26.22], [2.03, 9.77, 26.12], [1.82, 11.9, 26.65], [4.1, 11.38, 26.87], [4.99, 15.6, 27.56], [2.51, 16.87, 46.43], [2.72, 1.52, 46.76], [4.81, 0.2, 46.73], [1.51, 2.36, 45.18], [1.35, 0.23, 44.94], [3.62, 16.25, 44.89], [2.77, 16.57, 42.98], [3.16, 1.17, 42.97], [5.43, 17.26, 43.14], [1.88, 2.16, 41.3], [1.58, 0.1, 41.3], [3.75, 16.07, 41.3], [2.86, 16.58, 39.51], [3.16, 1.21, 39.51], [5.37, 17.2, 39.51], [1.88, 2.16, 37.72], [1.58, 0.1, 37.72], [3.75, 16.07, 37.72], [2.86, 16.58, 35.93], [3.16, 1.21, 35.93], [5.37, 17.2, 35.93], [1.88, 2.16, 34.14], [1.58, 0.1, 34.14], [3.75, 16.07, 34.14], [2.89, 16.6, 32.36], [3.24, 1.16, 32.61], [5.27, 17.09, 32.32], [1.64, 2.17, 30.32], [1.61, 0.24, 30.97], [3.52, 15.75, 30.39], [3.37, 16.59, 28.57], [3.08, 1.13, 28.92], [5.34, 17.42, 29.06], [4.7, 2.34, 46.43], [4.91, 4.43, 46.76], [0.43, 3.1, 46.73], [3.69, 5.27, 45.18], [3.54, 3.13, 44.94], [5.8, 1.72, 44.89], [4.96, 2.04, 42.98], [5.35, 4.08, 42.97], [1.06, 2.73, 43.14], [4.07, 5.07, 41.3], [3.77, 3.0, 41.3], [5.94, 1.54, 41.3], [5.05, 2.05, 39.51], [5.35, 4.11, 39.51], [0.99, 2.67, 39.51], [4.07, 5.07, 37.72], [3.77, 3.0, 37.72], [5.94, 1.54, 37.72], [5.05, 2.05, 35.93], [5.35, 4.11, 35.93], [0.99, 2.67, 35.93], [4.07, 5.07, 34.14], [3.77, 3.0, 34.14], [5.94, 1.54, 34.14], [4.95, 2.12, 32.5], [5.33, 4.17, 32.36], [1.17, 2.75, 32.36], [3.97, 5.11, 30.43], [3.65, 3.01, 30.61], [6.02, 1.68, 30.81], [4.94, 2.06, 29.18], [5.04, 4.04, 28.61], [0.51, 1.99, 28.53], [2.51, 8.15, 46.43], [2.72, 10.24, 46.76], [4.81, 8.91, 46.73], [1.51, 11.08, 45.18], [1.35, 8.95, 44.94], [3.62, 7.54, 44.89], [2.77, 7.85, 42.98], [3.16, 9.89, 42.97], [5.43, 8.55, 43.14], [1.88, 10.88, 41.3], [1.58, 8.81, 41.3], [3.75, 7.35, 41.3], [2.86, 7.86, 39.51], [3.16, 9.92, 39.51], [5.37, 8.48, 39.51], [1.88, 10.88, 37.72], [1.58, 8.81, 37.72], [3.75, 7.35, 37.72], [2.86, 7.86, 35.93], [3.16, 9.92, 35.93], [5.37, 8.48, 35.93], [1.88, 10.88, 34.14], [1.58, 8.81, 34.14], [3.75, 7.35, 34.14], [2.73, 7.87, 32.42], [3.19, 9.86, 32.56], [5.53, 8.62, 32.27], [1.49, 11.07, 30.28], [1.41, 8.9, 30.64], [3.78, 7.61, 30.61], [2.61, 8.12, 29.04], [2.67, 10.22, 28.79], [4.85, 8.97, 28.57], [0.32, 5.24, 46.43], [0.53, 7.34, 46.76], [2.62, 6.01, 46.73], [5.88, 8.17, 45.18], [5.73, 6.04, 44.94], [1.43, 4.63, 44.89], [0.59, 4.95, 42.98], [0.97, 6.98, 42.97], [3.24, 5.64, 43.14], [6.26, 7.97, 41.3], [5.96, 5.91, 41.3], [1.56, 4.45, 41.3], [0.67, 4.95, 39.51], [0.97, 7.02, 39.51], [3.18, 5.58, 39.51], [6.26, 7.97, 37.72], [5.96, 5.91, 37.72], [1.56, 4.45, 37.72], [0.67, 4.95, 35.93], [0.97, 7.02, 35.93], [3.18, 5.58, 35.93], [6.26, 7.97, 34.14], [5.96, 5.91, 34.14], [1.56, 4.45, 34.14], [0.68, 4.9, 32.37], [0.95, 6.93, 32.45], [3.12, 5.55, 32.25], [5.93, 8.22, 30.21], [5.78, 6.05, 30.31], [1.09, 4.19, 30.38], [0.58, 5.36, 28.8], [0.64, 7.41, 28.69], [2.63, 5.81, 29.12], [4.7, 11.05, 46.43], [4.91, 13.15, 46.76], [0.43, 11.82, 46.73], [3.69, 13.99, 45.18], [3.54, 11.85, 44.94], [5.8, 10.44, 44.89], [4.96, 10.76, 42.98], [5.35, 12.79, 42.97], [1.06, 11.45, 43.14], [4.07, 13.78, 41.3], [3.77, 11.72, 41.3], [5.94, 10.26, 41.3], [5.05, 10.76, 39.51], [5.35, 12.83, 39.51], [0.99, 11.39, 39.51], [4.07, 13.78, 37.72], [3.77, 11.72, 37.72], [5.94, 10.26, 37.72], [5.05, 10.76, 35.93], [5.35, 12.83, 35.93], [0.99, 11.39, 35.93], [4.07, 13.78, 34.14], [3.77, 11.72, 34.14], [5.94, 10.26, 34.14], [4.98, 10.71, 32.39], [5.33, 12.88, 32.27], [1.05, 11.49, 32.3], [4.12, 13.73, 30.72], [3.6, 11.67, 30.65], [5.91, 10.47, 30.45], [4.63, 11.1, 28.87], [4.96, 13.13, 28.95], [0.59, 11.83, 28.52], [0.32, 13.96, 46.43], [0.53, 16.05, 46.76], [2.62, 14.72, 46.73], [5.88, 16.89, 45.18], [5.73, 14.76, 44.94], [1.43, 13.35, 44.89], [0.59, 13.66, 42.98], [0.97, 15.7, 42.97], [3.24, 14.36, 43.14], [6.26, 16.69, 41.3], [5.96, 14.63, 41.3], [1.56, 13.16, 41.3], [0.67, 13.67, 39.51], [0.97, 15.73, 39.51], [3.18, 14.29, 39.51], [6.26, 16.69, 37.72], [5.96, 14.63, 37.72], [1.56, 13.16, 37.72], [0.67, 13.67, 35.93], [0.97, 15.73, 35.93], [3.18, 14.29, 35.93], [6.26, 16.69, 34.14], [5.96, 14.63, 34.14], [1.56, 13.16, 34.14], [0.74, 13.69, 32.34], [0.98, 15.74, 32.42], [3.08, 14.27, 32.43], [6.45, 16.75, 30.7], [6.03, 14.74, 30.56], [1.6, 13.31, 30.4], [0.45, 13.93, 28.75], [1.17, 16.18, 28.76], [2.12, 14.03, 27.5]], "largest_force_eV_per_A": 0.02}, "notes_on_the_results": {"warnings": ["The joined cell has rearranged, moving an atom of O in Lu₂SiO₅ by 1.8 Å and an atom of O in ZrO₂ by 1.7 Å, and another search could end elsewhere.", "The crystals have begun to react or mix, and the values include that. These atoms have lost at least half of their shortest bonds to their own crystal, and are bonded to the other: 1 O of ZrO₂ (from Zr to Lu)."]}, "run_times": ["structure search with the learned potential PET-MAD and D3 (390 atoms): 2,862 s on 16 vCPUs (AMD EPYC).", "r²SCAN+rVV10 potentials and edges of a bulk crystal in our DFT code (32 atoms): 26 s on 16 vCPUs (AMD EPYC).", "HSE06 band edges of a bulk crystal in our DFT code (32 atoms): 62 s on 60 vCPUs (AMD EPYC).", "r²SCAN+rVV10 potentials and edges of a bulk crystal in our DFT code (6 atoms): 4 s on 16 vCPUs (AMD EPYC).", "HSE06 band edges of a bulk crystal in our DFT code (6 atoms): 6 s on 16 vCPUs (AMD EPYC).", "r²SCAN+rVV10 relaxation of a slab in our DFT code, 2 runs (390 atoms): 10,688 to 11,046 s each on 60 vCPUs (Intel Xeon).", "r²SCAN+rVV10 single point of a slab in our DFT code (390 atoms): 1,108 s on 60 vCPUs (AMD EPYC).", "r²SCAN+rVV10 relaxation of a slab in our DFT code (192 atoms): 2,473 s on 16 vCPUs (AMD EPYC).", "r²SCAN+rVV10 single point of a slab in our DFT code (192 atoms): 725 s on 16 vCPUs (AMD EPYC).", "r²SCAN+rVV10 relaxation of a slab in our DFT code (198 atoms): 336 s on 16 vCPUs (AMD EPYC).", "r²SCAN+rVV10 single point of a slab in our DFT code (198 atoms): 197 s on 16 vCPUs (AMD EPYC)."]}